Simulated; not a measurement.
{"material": "Im-3m Mo(110) on C2/c BeP₂(11-1)", "family": "metals on semiconductors and insulators", "design": {"substrate": "BeP2", "film": "Mo", "fit": 1}, "method": "One abrupt interface between two stoichiometric slabs in vacuum, at 0 K, with the film strained to the substrate. Indices are on the axes of each space group's standard setting. Each crystal was relaxed beforehand in r²SCAN+rVV10 in VASP. The learned potential PET-MAD ranked its faces and endings, and with D3 chose the arrangement, and but for magnetic metals and some other magnets set the film's thinning and inner displacements and each slab's far face, which DFT holds as they are. r²SCAN+rVV10 in our DFT code (PAW, 480 eV, dipole correction) relaxed up to 6 Å on each side of the interface, and the same atoms of each slab alone, for up to three pairs of endings. The values are those of the pair with the highest work of separation less the cost of its two cuts, which is the potential's less what the bare slabs gain in DFT. Band edges are those of the unstrained bulk crystals in HSE06, plus any spin–orbit shift from r²SCAN in VASP, lined up by the atoms' potentials in each slab's middle, and followed to the interface along any field there.", "check_against_measurements": {"summary": "The barriers were compared with published measurements on 249 pairs, whatever face was measured and with a pair's two barriers related by its measured gap, and were 0.45 eV off for electrons and 0.53 for holes (root mean square), with the largest misses on wide gaps. Their differences between two substrates under one metal beat predicting none, though for electrons only narrowly without the gaps of over 5 eV, but those between two metals on one substrate didn't: they were 0.44 eV off against 0.38, though 70% of those measured at 0.2 eV or more had the right sign. The works were compared with those of 62 pairs, mostly from liquid drops on ceramics or glass and then raised by 28% (the median by which the solid metals' calculated surface energies exceed their liquids' measured surface tensions), and were 0.76 J/m² too high on average, most of all on nitrides, SiC and diamond, and their differences were worse than predicting none (1.04 against 0.54 J/m²). The dipole is unchecked. Where two metals' barriers were calculated to differ by 0.65 eV or more, the measured difference was typically a third of that, so a ranking of metals is the calculation's, and may not hold in real contacts. The 25 electron barriers that were calculated at 0.6 eV or less, with 1.5 eV or more for holes, were 0.5 eV too low on average. About a fifth of the library was added after this comparison: most of its magnets, ordered alloys and semimetals, every crystal of over 24 atoms, and those with Pr, Nd or a noble gas. Eleven electron barriers with those metals, seven of them Cr's, were then 0.77 eV off, or 0.43 without Cr on BN, which was 2.2 eV too low. Three more were stopped unfinished.", "properties": {"electron barrier": {"bar": "missed, with an error in a change of substrate of 0.63 eV, against a bar of 0.40 and 1.31 for predicting no change", "least_change_taken_as_resolved": "0.65 eV"}, "hole barrier": {"bar": "missed, with an error in a change of substrate of 0.80 eV, against a bar of 0.40 and 1.71 for predicting no change", "least_change_taken_as_resolved": "0.8 eV"}}, "failed": {"a barrier's change between two metals on one substrate": "an error of 0.44 eV, against a bar of 0.40 and 0.38 for predicting no change", "work of separation": "an error in a change of 1.04 J/m², against a bar of 0.45 and 0.54 for predicting no change"}}, "warnings": ["Nothing tests how far the two crystals would react in time, or whether this interface could be grown. Other faces, endings or oxygen contents can give very different values."], "caution": "Some of these results are doubtful; see the notes after them.", "substrate": {"formula": "BeP2", "space_group": "C2/c", "lattice_lengths_A": [10.013, 10.014, 7.905], "face": "(11-1)", "cells_in_the_ending": 1, "outer_planes_before_relaxing": "Be₃P₃, BeP₅ at 0.8 Å, BeP₅ at 2.9 Å", "on_the_relaxed_bare_face": "each element's outermost atom lies at a depth of 0.0 Å for P and 0.6 Å for Be", "hse06_gap_eV": 1.55, "r2scan_rvv10_gap_without_spin_orbit_coupling_eV": 1.04, "spin_orbit_coupling_included": false, "bare_ionisation_energy_eV": 5.46, "bare_electron_affinity_eV": 3.91}, "film": {"formula": "Mo", "space_group": "Im-3m", "lattice_lengths_A": [3.149, 3.149, 3.149], "face": "(110)", "cells_in_the_ending": 1, "outer_planes_before_relaxing": "Mo, Mo at 2.2 Å", "note": "The lattice lengths are the unstrained crystal's, and the bare levels the strained film's.", "bare_work_function_eV": 4.63}, "fit": "9 cells of Mo(110) on 1 of BeP₂(11-1), with [3-31] along [1-10], in 65.1 Å² and 150 atoms; the film is strained by +4.6% and −1.4% in the plane and −1.2% along its normal", "values": {"electron_barrier_eV": 0.77, "hole_barrier_eV": 0.78, "work_of_separation_J_per_m2": 2.53, "shortest_distance_across_A": 2.41, "interface_dipole_eV": -0.04}, "standard_errors": {}, "definitions": {"electron_barrier_eV": "The substrate's conduction edge less the Fermi level.", "hole_barrier_eV": "The Fermi level less the substrate's valence edge.", "work_of_separation_J_per_m2": "The energy to part the interface into two relaxed slabs, with the film still strained.", "shortest_distance_across_A": "The shortest distance between an atom of the substrate and one of the film.", "interface_dipole_eV": "How far joining raises the film's levels against the substrate's, from where a common vacuum level puts them."}, "search": ["the learned potential PET-MAD, with D3's dispersion, relaxed 32 placings, and has a work of separation of 2.61 J/m² for this one", "BeP₂ ends, before relaxing and in one cell of its face, in Be₃P₃, BeP₅ at 0.8 Å, BeP₅ at 2.9 Å"], "other_endings": [], "bonding": "shortest distance across 2.41 Å (Mo–P, the film's atom first); contacts within 1.17 times their covalent radii and 0.7 Å of both atoms' shortest: Mo–P 10.8 per nm² at 2.41–2.98 Å, Mo–Be 12.3 per nm² at 2.48–2.92 Å", "structure": {"cell_A": [[7.081, 0.0, 0.0], [1.766, 9.193, 0.0], [0.0, 0.0, 48.0]], "symbols": "P Be P P Be Be P P P P P Be Be P P P P P Be Be P P Be P P Be P P Be Be P P P P P Be Be P P P P P Be Be P P Be P P Be P P Be Be P P P P P Be Be P P P P P Be Be P P Be P P Be P P Be Be P P P P P Be Be P P P P P Be Be P P Be P Mo Mo Mo Mo Mo Mo Mo Mo Mo Mo Mo Mo Mo Mo Mo Mo Mo Mo Mo Mo Mo Mo Mo Mo Mo Mo Mo Mo Mo Mo Mo Mo Mo Mo Mo Mo Mo Mo Mo Mo Mo Mo Mo Mo Mo Mo Mo Mo Mo Mo Mo Mo Mo Mo", "substrate_atoms": 96, "positions_from_the_learned_potential_A": [[7.11, 7.1, 6.96], [5.29, 4.13, 7.56], [3.47, 7.07, 6.96], [1.74, 4.03, 6.96], [3.5, 0.93, 7.65], [7.07, 0.93, 7.65], [3.48, 3.04, 7.86], [7.1, 3.03, 7.87], [7.05, 9.08, 7.87], [5.29, 6.18, 7.79], [3.51, 9.05, 7.86], [1.75, 6.04, 7.83], [5.3, 6.11, 9.96], [3.5, 3.06, 10.09], [1.75, 6.08, 9.98], [7.1, 3.02, 10.1], [7.09, 9.17, 10.12], [3.51, 9.16, 10.11], [5.28, 2.08, 10.73], [1.78, 2.05, 10.77], [5.31, 8.08, 10.79], [3.56, 5.12, 10.81], [1.76, 8.05, 10.8], [7.04, 5.1, 10.81], [5.34, 2.02, 12.92], [5.31, 8.22, 12.92], [1.73, 2.01, 12.93], [1.75, 8.18, 12.95], [3.51, 5.04, 12.98], [7.09, 5.03, 13.0], [3.56, 7.13, 13.63], [7.04, 7.11, 13.65], [5.29, 4.09, 13.67], [3.54, 1.02, 13.68], [1.77, 4.06, 13.68], [7.07, 0.97, 13.72], [3.54, 1.04, 15.79], [3.52, 7.14, 15.83], [7.07, 0.99, 15.83], [7.09, 7.11, 15.85], [5.34, 4.09, 15.87], [1.73, 4.07, 15.88], [5.28, 6.17, 16.51], [1.78, 6.16, 16.53], [3.54, 3.02, 16.56], [1.8, 0.0, 16.59], [7.07, 2.98, 16.59], [7.04, 9.18, 16.6], [5.34, 6.12, 18.69], [3.54, 3.13, 18.7], [1.73, 6.1, 18.7], [7.07, 3.08, 18.73], [3.51, 9.14, 18.76], [7.09, 9.12, 18.78], [1.79, 2.03, 19.41], [5.27, 2.01, 19.42], [5.29, 8.19, 19.44], [3.54, 5.11, 19.46], [1.78, 8.16, 19.46], [7.07, 5.07, 19.5], [3.54, 5.13, 21.57], [1.75, 2.04, 21.61], [7.07, 5.09, 21.61], [5.32, 2.01, 21.63], [5.34, 8.18, 21.64], [1.74, 8.17, 21.66], [3.52, 1.07, 22.29], [7.1, 1.06, 22.31], [3.54, 7.11, 22.34], [1.8, 4.1, 22.36], [7.07, 7.07, 22.37], [5.27, 4.08, 22.37], [3.6, 1.02, 24.45], [3.53, 7.22, 24.48], [7.09, 1.02, 24.5], [7.02, 7.19, 24.54], [1.72, 4.05, 24.51], [5.32, 4.04, 24.55], [1.77, 6.11, 25.14], [5.23, 6.1, 25.25], [3.5, 3.08, 25.14], [1.83, 0.01, 25.25], [7.08, 3.09, 25.26], [5.34, 0.03, 25.27], [3.67, 9.19, 27.4], [1.77, 6.11, 27.34], [5.43, 0.09, 27.42], [5.32, 6.05, 27.56], [3.67, 3.08, 27.35], [7.15, 3.15, 27.51], [3.45, 5.04, 28.07], [7.14, 5.2, 28.11], [1.9, 2.01, 28.1], [1.9, 8.18, 28.03], [5.39, 2.14, 28.17], [5.48, 8.15, 28.22], [5.8, 2.39, 41.04], [5.51, 0.85, 38.98], [5.8, 2.39, 36.76], [5.49, 0.86, 34.59], [5.77, 2.39, 32.32], [5.49, 0.78, 30.24], [1.27, 3.41, 41.04], [0.98, 1.87, 38.98], [1.28, 3.41, 36.76], [0.97, 1.89, 34.58], [1.29, 3.42, 32.32], [0.92, 1.87, 30.3], [3.83, 4.43, 41.04], [3.54, 2.89, 38.98], [3.83, 4.43, 36.76], [3.54, 2.9, 34.57], [3.87, 4.43, 32.31], [3.56, 2.92, 30.06], [6.39, 5.45, 41.04], [6.1, 3.92, 38.98], [6.39, 5.45, 36.76], [6.1, 3.91, 34.57], [6.39, 5.44, 32.33], [6.13, 3.87, 30.14], [1.86, 6.47, 41.04], [1.57, 4.94, 38.98], [1.87, 6.47, 36.76], [1.58, 4.93, 34.58], [1.86, 6.43, 32.4], [1.61, 4.99, 30.23], [4.42, 7.49, 41.04], [4.13, 5.96, 38.98], [4.42, 7.49, 36.76], [4.13, 5.95, 34.59], [4.43, 7.5, 32.41], [4.14, 5.99, 30.27], [6.98, 8.51, 41.04], [6.68, 6.98, 38.98], [6.98, 8.51, 36.76], [6.69, 6.97, 34.58], [6.97, 8.5, 32.39], [6.68, 6.94, 30.23], [0.69, 0.34, 41.04], [2.16, 8.0, 38.98], [0.69, 0.34, 36.76], [2.16, 8.0, 34.6], [0.66, 0.36, 32.45], [2.18, 8.01, 30.36], [3.24, 1.36, 41.04], [4.72, 9.02, 38.98], [3.25, 1.36, 36.76], [4.72, 9.03, 34.59], [3.24, 1.4, 32.36], [4.65, 9.02, 30.33]], "relaxed_positions_A": [[7.11, 7.1, 6.96], [5.29, 4.13, 7.56], [3.47, 7.07, 6.96], [1.74, 4.03, 6.96], [3.5, 0.93, 7.65], [7.07, 0.93, 7.65], [3.48, 3.04, 7.86], [7.1, 3.03, 7.87], [7.05, 9.08, 7.87], [5.29, 6.18, 7.79], [3.51, 9.05, 7.86], [1.75, 6.04, 7.83], [5.3, 6.11, 9.96], [3.5, 3.06, 10.09], [1.75, 6.08, 9.98], [7.1, 3.02, 10.1], [7.09, 9.17, 10.12], [3.51, 9.16, 10.11], [5.28, 2.08, 10.73], [1.78, 2.05, 10.77], [5.31, 8.08, 10.79], [3.56, 5.12, 10.81], [1.76, 8.05, 10.8], [7.04, 5.1, 10.81], [5.34, 2.02, 12.92], [5.31, 8.22, 12.92], [1.73, 2.01, 12.93], [1.75, 8.18, 12.95], [3.51, 5.04, 12.98], [7.09, 5.03, 13.0], [3.56, 7.13, 13.63], [7.04, 7.11, 13.65], [5.29, 4.09, 13.67], [3.54, 1.02, 13.68], [1.77, 4.06, 13.68], [7.07, 0.97, 13.72], [3.54, 1.04, 15.79], [3.52, 7.14, 15.83], [7.07, 0.99, 15.83], [7.09, 7.11, 15.85], [5.34, 4.09, 15.87], [1.73, 4.07, 15.88], [5.28, 6.17, 16.51], [1.78, 6.16, 16.53], [3.54, 3.02, 16.56], [1.8, 0.0, 16.59], [7.07, 2.98, 16.59], [7.04, 9.18, 16.6], [5.34, 6.12, 18.69], [3.54, 3.13, 18.7], [1.73, 6.1, 18.7], [7.07, 3.08, 18.73], [3.51, 9.14, 18.76], [7.09, 9.12, 18.78], [1.79, 2.03, 19.41], [5.27, 2.01, 19.42], [5.29, 8.19, 19.44], [3.54, 5.11, 19.46], [1.78, 8.16, 19.46], [7.07, 5.07, 19.5], [3.54, 5.13, 21.57], [1.75, 2.04, 21.61], [7.07, 5.09, 21.61], [5.32, 2.01, 21.63], [5.34, 8.18, 21.64], [1.74, 8.17, 21.66], [3.52, 1.07, 22.29], [7.1, 1.06, 22.31], [3.54, 7.11, 22.34], [1.8, 4.1, 22.36], [7.07, 7.07, 22.37], [5.27, 4.08, 22.37], [3.62, 1.01, 24.45], [3.54, 7.21, 24.48], [7.09, 1.0, 24.5], [7.06, 7.18, 24.54], [1.75, 4.03, 24.52], [5.34, 4.03, 24.54], [1.79, 6.09, 25.16], [5.25, 6.09, 25.21], [3.53, 3.08, 25.18], [1.84, -0.0, 25.24], [7.1, 3.07, 25.23], [5.35, 0.0, 25.29], [3.66, 9.2, 27.37], [1.76, 6.08, 27.38], [5.42, 0.07, 27.44], [5.3, 6.04, 27.5], [3.65, 3.09, 27.39], [7.12, 3.14, 27.47], [3.46, 5.05, 28.13], [7.1, 5.19, 28.16], [1.85, 1.99, 28.12], [1.91, 8.17, 28.05], [5.39, 2.13, 28.24], [5.47, 8.13, 28.25], [5.73, 2.4, 41.14], [5.44, 0.86, 39.07], [5.74, 2.4, 36.85], [5.43, 0.87, 34.66], [5.7, 2.39, 32.42], [5.43, 0.81, 30.33], [1.21, 3.42, 41.14], [0.92, 1.88, 39.07], [1.21, 3.42, 36.85], [0.91, 1.9, 34.65], [1.22, 3.43, 32.41], [0.9, 1.91, 30.38], [3.76, 4.44, 41.14], [3.47, 2.91, 39.07], [3.77, 4.44, 36.85], [3.47, 2.91, 34.65], [3.79, 4.44, 32.42], [3.51, 2.93, 30.17], [6.32, 5.46, 41.14], [6.03, 3.93, 39.07], [6.32, 5.46, 36.85], [6.03, 3.93, 34.64], [6.34, 5.44, 32.44], [6.08, 3.93, 30.25], [1.8, 6.48, 41.14], [1.5, 4.95, 39.07], [1.8, 6.48, 36.85], [1.51, 4.95, 34.65], [1.8, 6.45, 32.49], [1.53, 5.0, 30.32], [4.35, 7.5, 41.14], [4.06, 5.97, 39.07], [4.36, 7.5, 36.85], [4.07, 5.96, 34.66], [4.36, 7.52, 32.5], [4.07, 6.0, 30.38], [6.91, 8.53, 41.14], [6.62, 6.99, 39.07], [6.91, 8.53, 36.85], [6.62, 6.99, 34.67], [6.91, 8.51, 32.48], [6.6, 6.98, 30.31], [0.62, 0.35, 41.14], [2.09, 8.01, 39.07], [0.62, 0.35, 36.85], [2.09, 8.02, 34.68], [0.6, 0.37, 32.53], [2.11, 8.02, 30.44], [3.18, 1.38, 41.14], [4.65, 9.03, 39.07], [3.18, 1.38, 36.85], [4.65, 9.04, 34.67], [3.17, 1.41, 32.45], [4.61, 9.02, 30.39]], "largest_force_eV_per_A": 0.059}, "notes_on_the_results": {"known_limit": "Against measurements of liquid metals on crystals with a gap, this method's works of separation did worse than predicting no change. They are those of ideal, clean faces, and can be many times the measured ones, above all on diamond, SiC and nitrides. "}, "run_times": ["structure search with the learned potential PET-MAD and D3 (150 atoms): 210 s on 16 vCPUs (Intel Xeon).", "r²SCAN+rVV10 potentials and edges of a bulk crystal in our DFT code (24 atoms): 6 s on 16 vCPUs (AMD EPYC).", "HSE06 band edges of a bulk crystal in our DFT code (24 atoms): 12 s on 16 vCPUs (AMD EPYC).", "r²SCAN+rVV10 relaxation of a slab in our DFT code, 3 runs (54 to 150 atoms): 34 to 244 s each on 16 vCPUs (AMD EPYC).", "r²SCAN+rVV10 single point of a slab in our DFT code, 3 runs (54 to 150 atoms): 35 to 304 s each on 16 vCPUs (AMD EPYC, Intel Xeon)."]}